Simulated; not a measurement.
{"material": "P2₁/m V₂O₅(001) on I4₁/a BaAu₂O₄(100)", "family": "junctions of semiconductors and insulators", "design": {"substrate": "BaAu2O4", "film": "V2O5", "fit": 1}, "method": "One abrupt interface between two stoichiometric slabs in vacuum, at 0 K, with the film strained to the substrate. Indices are on the axes of each space group's standard setting. Each crystal was relaxed beforehand in r²SCAN+rVV10 in VASP. The learned potential PET-MAD ranked its faces and endings, and with D3 chose the arrangement, and but for magnetic metals and some other magnets set the film's thinning and inner displacements and each slab's far face, which DFT holds as they are. r²SCAN+rVV10 in our DFT code (PAW, 480 eV, dipole correction) relaxed up to 6 Å on each side of the interface, and the same atoms of each slab alone, for up to three pairs of endings. The values are those of the pair whose joined cell has the lowest energy in that DFT, once their unlike far faces are allowed for. The joined cells have the same atoms, and what one far face costs more than another is taken from single points of the same method, on slabs as wide as one repeat of the ending, which have those far faces, as the potential relaxed them, under the same top. Band edges are those of the unstrained bulk crystals in HSE06, plus any spin–orbit shift, lined up by the atoms' potentials in each slab's middle, and followed to the interface along any field there. The spin–orbit shifts of BaAu₂O₄ are from r²SCAN in VASP.", "check_against_measurements": {"summary": "The valence offsets were compared with published measurements on 103 pairs, whatever face was measured, and the conduction offsets on 40, many of them derived from measured gaps. They were 0.91 and 0.93 eV off (root mean square). Half of the valence offsets were within 0.38 eV, but 19 missed by over 1 eV, and the worst by 3.9 eV. Sorted afterwards, those with a face that is said to be made neutral by a partly filled plane, or with a warning of a field, did no better than predicting no change, and those with a gap of over 6 eV were about 1.2 eV off. The work and the dipole are unchecked. About a fifth of the library was added after this comparison: most of its magnets, ordered alloys and semimetals, every crystal of over 24 atoms, and those with Pr, Nd or a noble gas.", "properties": {"valence offset": {"bar": "missed, with a mean error in a change of 0.92 eV, against a bar of 0.35 and 1.76 for predicting no change", "least_change_taken_as_resolved": "0.95 eV"}, "conduction offset": {"bar": "missed, with a mean error in a change of 0.70 eV, against a bar of 0.35 and 1.42 for predicting no change", "least_change_taken_as_resolved": "0.95 eV"}}}, "known_limit": "Our DFT code often warns that a k-mesh, which is shifted off Γ, lacks the crystal's symmetry. For 107 bulk crystals with that warning, the HSE06 gaps were within 0.1 eV of VASP's. Its effect on the slabs is untested.", "warnings": ["Nothing tests how far the two crystals would react in time, or whether this interface could be grown. Other faces, endings or oxygen contents can give very different values."], "caution": "Some of these results are doubtful; see the notes after them.", "substrate": {"formula": "BaAu2O4", "space_group": "I4_1/a", "lattice_lengths_A": [6.426, 6.426, 10.284], "face": "(100)", "cells_in_the_ending": 1, "outer_planes_before_relaxing": "AuO₂, O₂ at 0.8 Å, Ba₂Au₂ at 1.7 Å, O₂ at 2.7 Å (the cut goes through a plane of Au₂O₄, and leaves it partly filled, with AuO₂)", "on_the_relaxed_bare_face": "each element's outermost atom lies at a depth of 0.0 Å for O, 0.2 Å for Au and 1.5 Å for Ba", "hse06_gap_eV": 3.0, "r2scan_rvv10_gap_without_spin_orbit_coupling_eV": 1.83, "spin_orbit_coupling_included": true, "bare_ionisation_energy_eV": null, "bare_electron_affinity_eV": null}, "film": {"formula": "V2O5", "space_group": "P2_1/m", "lattice_lengths_A": [6.248, 3.549, 6.996], "face": "(001)", "cells_in_the_ending": 1, "outer_planes_before_relaxing": "O, VO at 1.5 Å, O₂ at 2.2 Å, V at 2.8 Å", "on_the_relaxed_bare_face": "each element's outermost atom lies at a depth of 0.0 Å for O and 1.5 Å for V", "note": "The lattice lengths are the unstrained crystal's, and the bare levels the strained film's.", "hse06_gap_eV": 2.83, "r2scan_rvv10_gap_without_spin_orbit_coupling_eV": 1.75, "spin_orbit_coupling_included": false, "bare_ionisation_energy_eV": 9.78, "bare_electron_affinity_eV": 6.96}, "fit": "3 cells of V₂O₅(001) on 1 of BaAu₂O₄(100), with [100] along [010], in 66.1 Å² and 210 atoms; the film is strained by +2.8% and −3.4% in the plane and +1.1% along its normal", "values": {"valence_offset_eV": -1.57, "conduction_offset_eV": -1.74, "work_of_separation_J_per_m2": null, "shortest_distance_across_A": 2.1, "interface_dipole_eV": null, "alignment": "staggered (type II), with the lower conduction edge in V₂O₅ and the higher valence edge in BaAu₂O₄"}, "standard_errors": {}, "definitions": {"valence_offset_eV": "The film's valence edge less the substrate's.", "conduction_offset_eV": "The film's conduction edge less the substrate's.", "work_of_separation_J_per_m2": "The energy to part the interface into two relaxed slabs, with the film still strained.", "shortest_distance_across_A": "The shortest distance between an atom of the substrate and one of the film.", "interface_dipole_eV": "How far joining raises the film's levels against the substrate's, from where a common vacuum level puts them."}, "search": ["BaAu₂O₄ ends, before relaxing and in one cell of its face, in AuO₂, O₂ at 0.8 Å, Ba₂Au₂ at 1.7 Å, O₂ at 2.7 Å (the cut goes through a plane of Au₂O₄, and leaves it partly filled, with AuO₂)", "V₂O₅ ends, before relaxing and in one cell of its face, in O, VO at 1.5 Å, O₂ at 2.2 Å, V at 2.8 Å"], "other_endings": null, "bonding": "shortest distance across 2.10 Å (O–Au, the film's atom first); contacts within 1.17 times their covalent radii and 0.7 Å of both atoms' shortest: O–Au 3.0 per nm² at 2.10–2.12 Å, O–Ba 4.5 per nm² at 2.59–3.27 Å", "structure": {"cell_A": [[6.426, 0.0, 0.0], [0.0, 10.284, 0.0], [0.0, 0.0, 56.0]], "symbols": "O Au O O O Ba Ba Au Au O O O O Au Au O O O O Ba Ba Au Au O O O O Au Au O O O O Ba Ba Au Au O O O O Au Au O O O O Ba Ba Au Au O O O O Au Au O O O O Ba Ba Au Au O O O O Au Au O O O O Ba Ba Au Au O O O Au O O O V O O V O O V O O V O O O O V O O V O O V O O V O O O O V O O V O O V O O V O O O O V O O V O O V O O V O O O O V O O V O O V O O V O O O O V O O V O O V O O V O O O O V O O V O O V O O V O O O O V O O V O O V O O V O O O O V O O V O O V O O V O O", "substrate_atoms": 84, "positions_from_the_learned_potential_A": [[5.47, 8.14, 7.55], [0.12, 6.53, 7.74], [0.8, 4.71, 7.86], [1.87, 7.4, 8.11], [4.96, 0.52, 8.5], [0.01, 2.45, 9.02], [3.09, 5.23, 9.08], [1.69, 9.02, 9.21], [4.8, 9.01, 9.2], [1.55, 0.52, 10.08], [4.62, 7.17, 10.08], [2.27, 3.07, 10.58], [5.42, 4.62, 10.58], [3.25, 1.31, 10.74], [6.34, 6.38, 10.73], [4.11, 9.8, 10.92], [0.83, 8.16, 10.9], [4.97, 2.11, 11.37], [1.68, 5.61, 11.35], [3.2, 7.7, 12.35], [6.41, 0.02, 12.32], [4.82, 3.85, 12.32], [1.6, 3.85, 12.32], [4.71, 5.62, 13.28], [1.49, 2.09, 13.28], [5.48, 8.19, 13.82], [2.27, 9.8, 13.82], [0.0, 6.43, 13.94], [3.21, 1.29, 13.94], [0.95, 4.66, 14.05], [4.16, 3.05, 14.05], [1.72, 7.23, 14.6], [4.93, 0.48, 14.6], [6.43, 2.57, 15.54], [3.21, 5.14, 15.54], [1.61, 9.0, 15.54], [4.82, 9.0, 15.54], [1.49, 0.48, 16.49], [4.71, 7.23, 16.49], [2.27, 3.05, 17.04], [5.48, 4.66, 17.04], [3.21, 1.29, 17.15], [0.0, 6.43, 17.15], [4.16, 9.8, 17.26], [0.95, 8.19, 17.26], [4.93, 2.09, 17.81], [1.72, 5.62, 17.81], [3.21, 7.71, 18.76], [0.0, 0.0, 18.76], [4.82, 3.86, 18.76], [1.61, 3.86, 18.76], [4.71, 5.62, 19.7], [1.49, 2.09, 19.7], [5.48, 8.19, 20.25], [2.27, 9.8, 20.25], [0.0, 6.43, 20.36], [3.21, 1.29, 20.36], [0.95, 4.66, 20.48], [4.16, 3.05, 20.48], [1.72, 7.23, 21.02], [4.93, 0.48, 21.02], [6.41, 2.58, 21.97], [3.23, 5.26, 22.06], [1.63, 8.99, 21.97], [4.83, 9.0, 21.98], [1.52, 0.49, 22.85], [4.73, 7.29, 23.0], [2.35, 3.13, 23.39], [5.55, 4.66, 23.42], [3.26, 1.29, 23.51], [0.02, 6.44, 23.64], [4.13, 9.79, 23.68], [1.08, 8.15, 23.71], [4.95, 2.05, 24.24], [1.67, 5.64, 24.41], [3.18, 7.62, 25.61], [0.08, 10.18, 25.06], [4.76, 3.89, 25.1], [1.6, 3.77, 25.11], [4.7, 5.68, 25.81], [1.73, 1.86, 25.56], [2.46, 9.84, 26.63], [3.12, 1.38, 26.81], [3.91, 3.19, 26.74], [2.67, 9.7, 48.45], [4.9, 9.71, 47.08], [3.06, 9.71, 46.95], [2.96, 1.14, 46.27], [1.03, 9.71, 46.29], [5.95, 9.71, 45.7], [5.62, 1.14, 45.18], [3.7, 9.71, 44.66], [3.35, 1.13, 44.16], [1.84, 1.13, 43.6], [6.34, 9.72, 43.57], [6.23, 1.16, 42.9], [4.41, 1.13, 42.77], [2.59, 9.63, 41.37], [0.2, 1.21, 41.38], [4.8, 9.71, 39.99], [2.98, 9.7, 39.85], [2.87, 1.15, 39.17], [0.94, 9.79, 39.19], [5.87, 9.69, 38.6], [5.53, 1.13, 38.07], [3.64, 9.71, 37.61], [3.3, 1.15, 37.08], [1.8, 1.05, 36.5], [6.29, 9.69, 36.51], [6.2, 1.15, 35.84], [4.37, 1.13, 35.7], [2.55, 9.63, 34.3], [0.16, 1.21, 34.31], [4.76, 9.65, 32.8], [2.9, 9.65, 32.78], [2.86, 1.12, 32.07], [0.91, 9.7, 32.04], [5.83, 9.66, 31.45], [5.5, 1.14, 30.94], [3.62, 9.67, 30.41], [3.19, 1.13, 30.12], [1.7, 1.14, 29.51], [6.2, 9.68, 29.4], [6.05, 1.16, 28.84], [4.24, 1.08, 28.55], [0.01, 1.17, 27.32], [2.67, 6.27, 48.45], [4.9, 6.28, 47.08], [3.06, 6.28, 46.95], [2.96, 7.99, 46.27], [1.03, 6.28, 46.29], [5.95, 6.28, 45.7], [5.62, 8.0, 45.18], [3.7, 6.28, 44.66], [3.35, 7.99, 44.16], [1.84, 7.99, 43.6], [6.34, 6.29, 43.57], [6.23, 8.02, 42.9], [4.41, 7.98, 42.77], [2.59, 6.2, 41.37], [0.2, 8.07, 41.38], [4.8, 6.28, 39.99], [2.98, 6.27, 39.85], [2.87, 8.0, 39.17], [0.94, 6.37, 39.19], [5.87, 6.26, 38.6], [5.53, 7.98, 38.07], [3.64, 6.29, 37.61], [3.3, 8.0, 37.08], [1.8, 7.91, 36.5], [6.29, 6.27, 36.51], [6.2, 8.0, 35.84], [4.37, 7.98, 35.7], [2.55, 6.2, 34.3], [0.16, 8.07, 34.31], [4.72, 6.35, 32.98], [2.8, 6.24, 32.77], [2.81, 7.98, 32.06], [0.91, 6.25, 32.16], [5.77, 6.28, 31.68], [5.58, 7.88, 30.89], [3.55, 6.27, 30.48], [3.24, 7.97, 29.94], [1.76, 8.0, 29.3], [0.0, 6.23, 28.85], [6.13, 7.98, 28.59], [4.31, 7.92, 28.52], [0.04, 8.23, 27.05], [2.67, 2.85, 48.45], [4.9, 2.85, 47.08], [3.06, 2.85, 46.95], [2.96, 4.56, 46.27], [1.03, 2.85, 46.29], [5.95, 2.86, 45.7], [5.62, 4.57, 45.18], [3.7, 2.85, 44.66], [3.35, 4.56, 44.16], [1.84, 4.56, 43.6], [6.34, 2.86, 43.57], [6.23, 4.59, 42.9], [4.41, 4.56, 42.77], [2.59, 2.77, 41.37], [0.2, 4.64, 41.38], [4.8, 2.86, 39.99], [2.98, 2.84, 39.85], [2.87, 4.57, 39.17], [0.94, 2.94, 39.19], [5.87, 2.84, 38.6], [5.53, 4.55, 38.07], [3.64, 2.86, 37.61], [3.3, 4.57, 37.08], [1.8, 4.48, 36.5], [6.29, 2.84, 36.51], [6.2, 4.57, 35.84], [4.37, 4.56, 35.7], [2.55, 2.77, 34.3], [0.16, 4.64, 34.31], [4.77, 2.85, 32.85], [2.91, 2.85, 32.79], [2.86, 4.54, 32.18], [0.91, 2.88, 32.03], [5.82, 2.89, 31.48], [5.47, 4.65, 30.98], [3.66, 2.86, 30.41], [3.51, 4.58, 29.82], [1.91, 4.52, 29.19], [6.26, 2.92, 29.35], [0.23, 4.52, 28.47], [4.54, 4.66, 28.56], [0.64, 4.28, 26.91]], "relaxed_positions_A": [[5.47, 8.14, 7.55], [0.12, 6.53, 7.74], [0.8, 4.71, 7.86], [1.87, 7.4, 8.11], [4.96, 0.52, 8.5], [0.01, 2.45, 9.02], [3.09, 5.23, 9.08], [1.69, 9.02, 9.21], [4.8, 9.01, 9.2], [1.55, 0.52, 10.08], [4.62, 7.17, 10.08], [2.27, 3.07, 10.58], [5.42, 4.62, 10.58], [3.25, 1.31, 10.74], [6.34, 6.38, 10.73], [4.11, 9.8, 10.92], [0.83, 8.16, 10.9], [4.97, 2.11, 11.37], [1.68, 5.61, 11.35], [3.2, 7.7, 12.35], [6.41, 0.02, 12.32], [4.82, 3.85, 12.32], [1.6, 3.85, 12.32], [4.71, 5.62, 13.28], [1.49, 2.09, 13.28], [5.48, 8.19, 13.82], [2.27, 9.8, 13.82], [0.0, 6.43, 13.94], [3.21, 1.29, 13.94], [0.95, 4.66, 14.05], [4.16, 3.05, 14.05], [1.72, 7.23, 14.6], [4.93, 0.48, 14.6], [6.43, 2.57, 15.54], [3.21, 5.14, 15.54], [1.61, 9.0, 15.54], [4.82, 9.0, 15.54], [1.49, 0.48, 16.49], [4.71, 7.23, 16.49], [2.27, 3.05, 17.04], [5.48, 4.66, 17.04], [3.21, 1.29, 17.15], [0.0, 6.43, 17.15], [4.16, 9.8, 17.26], [0.95, 8.19, 17.26], [4.93, 2.09, 17.81], [1.72, 5.62, 17.81], [3.21, 7.71, 18.76], [0.0, 0.0, 18.76], [4.82, 3.86, 18.76], [1.61, 3.86, 18.76], [4.71, 5.62, 19.7], [1.49, 2.09, 19.7], [5.48, 8.19, 20.25], [2.27, 9.8, 20.25], [0.0, 6.43, 20.36], [3.21, 1.29, 20.36], [0.95, 4.66, 20.48], [4.16, 3.05, 20.48], [1.72, 7.23, 21.02], [4.93, 0.48, 21.02], [6.42, 2.58, 21.94], [3.23, 5.24, 22.0], [1.63, 8.99, 21.97], [4.83, 9.0, 21.98], [1.53, 0.49, 22.87], [4.71, 7.28, 23.0], [2.35, 3.13, 23.37], [5.49, 4.67, 23.42], [3.27, 1.29, 23.51], [-0.0, 6.43, 23.62], [4.14, 9.8, 23.68], [1.05, 8.15, 23.7], [4.97, 2.08, 24.19], [1.66, 5.64, 24.37], [3.15, 7.67, 25.47], [0.08, 10.22, 25.03], [4.76, 3.88, 25.11], [1.62, 3.77, 25.08], [4.56, 5.64, 25.8], [1.75, 1.88, 25.59], [2.42, 9.87, 26.69], [3.16, 1.36, 26.82], [4.24, 2.99, 26.76], [2.6, 9.66, 48.42], [4.84, 9.67, 47.05], [3.0, 9.66, 46.92], [2.9, 1.1, 46.24], [0.97, 9.67, 46.26], [5.89, 9.67, 45.67], [5.56, 1.1, 45.15], [3.63, 9.66, 44.63], [3.29, 1.09, 44.13], [1.78, 1.09, 43.57], [6.28, 9.68, 43.54], [6.17, 1.12, 42.87], [4.35, 1.09, 42.74], [2.53, 9.59, 41.34], [0.13, 1.17, 41.35], [4.74, 9.67, 39.96], [2.91, 9.65, 39.82], [2.81, 1.11, 39.14], [0.88, 9.75, 39.16], [5.8, 9.65, 38.57], [5.47, 1.08, 38.04], [3.57, 9.67, 37.58], [3.24, 1.11, 37.05], [1.74, 1.01, 36.47], [6.23, 9.65, 36.48], [6.14, 1.1, 35.81], [4.31, 1.09, 35.67], [2.49, 9.59, 34.27], [0.1, 1.17, 34.28], [4.73, 9.59, 32.8], [2.85, 9.6, 32.74], [2.85, 1.06, 32.05], [0.88, 9.65, 32.04], [5.79, 9.6, 31.45], [5.46, 1.08, 30.91], [3.63, 9.6, 30.44], [3.26, 1.06, 30.05], [1.73, 1.08, 29.48], [6.23, 9.61, 29.4], [6.19, 1.1, 28.87], [4.28, 0.99, 28.55], [0.05, 1.14, 27.33], [2.6, 6.23, 48.42], [4.84, 6.24, 47.05], [3.0, 6.24, 46.92], [2.9, 7.95, 46.24], [0.97, 6.24, 46.26], [5.89, 6.24, 45.67], [5.56, 7.96, 45.15], [3.63, 6.24, 44.63], [3.29, 7.95, 44.13], [1.78, 7.95, 43.57], [6.28, 6.25, 43.54], [6.17, 7.98, 42.87], [4.35, 7.94, 42.74], [2.53, 6.16, 41.34], [0.13, 8.03, 41.35], [4.74, 6.24, 39.96], [2.91, 6.23, 39.82], [2.81, 7.96, 39.14], [0.88, 6.33, 39.16], [5.8, 6.22, 38.57], [5.47, 7.94, 38.04], [3.57, 6.25, 37.58], [3.24, 7.96, 37.05], [1.74, 7.86, 36.47], [6.23, 6.23, 36.48], [6.14, 7.96, 35.81], [4.31, 7.94, 35.67], [2.49, 6.16, 34.27], [0.1, 8.03, 34.28], [4.69, 6.28, 32.97], [2.73, 6.19, 32.74], [2.78, 7.92, 32.07], [0.87, 6.19, 32.14], [5.71, 6.22, 31.66], [5.55, 7.83, 30.87], [3.58, 6.23, 30.47], [3.3, 7.91, 29.85], [1.79, 7.94, 29.22], [0.0, 6.17, 28.85], [6.27, 7.93, 28.57], [4.37, 7.9, 28.49], [0.12, 8.17, 27.01], [2.6, 2.8, 48.42], [4.84, 2.81, 47.05], [3.0, 2.81, 46.92], [2.9, 4.52, 46.24], [0.97, 2.81, 46.26], [5.89, 2.81, 45.67], [5.56, 4.53, 45.15], [3.63, 2.81, 44.63], [3.29, 4.52, 44.13], [1.78, 4.52, 43.57], [6.28, 2.82, 43.54], [6.17, 4.55, 42.87], [4.35, 4.52, 42.74], [2.53, 2.73, 41.34], [0.13, 4.6, 41.35], [4.74, 2.81, 39.96], [2.91, 2.8, 39.82], [2.81, 4.53, 39.14], [0.88, 2.9, 39.16], [5.8, 2.8, 38.57], [5.47, 4.51, 38.04], [3.57, 2.82, 37.58], [3.24, 4.53, 37.05], [1.74, 4.44, 36.47], [6.23, 2.8, 36.48], [6.14, 4.53, 35.81], [4.31, 4.52, 35.67], [2.49, 2.73, 34.27], [0.1, 4.6, 34.28], [4.73, 2.79, 32.84], [2.85, 2.79, 32.75], [2.83, 4.49, 32.13], [0.88, 2.81, 32.03], [5.77, 2.83, 31.47], [5.44, 4.59, 30.96], [3.67, 2.79, 30.43], [3.5, 4.52, 29.82], [1.91, 4.46, 29.2], [6.27, 2.86, 29.37], [0.21, 4.47, 28.47], [4.53, 4.58, 28.54], [0.66, 4.28, 26.9]], "largest_force_eV_per_A": 0.048}, "notes_on_the_results": {"warnings": ["Alone, the slab of BaAu₂O₄ has states deep in its gap, as a face that isn't fully reconstructed does. Its bare levels, the dipole and the work may therefore be far from a real surface's, and so may the line-up where the crystals hardly bond.", "The joined cell has next to no gap in r²SCAN, so the offsets depend on how the states there are filled.", "The comparison with measurements ranked the pairs of endings by their works of separation less the learned potential's costs of cutting their faces, and wasn't repeated with this ranking."], "why_null": "Values of bare_ionisation_energy_eV, bare_electron_affinity_eV, work_of_separation_J_per_m2, interface_dipole_eV and other_endings that aren't known to be sound are left out."}, "run_times": ["structure search with the learned potential PET-MAD and D3 (210 atoms): 812 s on 16 vCPUs (Intel Xeon).", "r²SCAN+rVV10 potentials and edges of a bulk crystal in our DFT code, 2 runs (14 atoms): 6 to 7 s each on 16 vCPUs (AMD EPYC).", "HSE06 band edges of a bulk crystal in our DFT code, 2 runs (14 atoms): 11 to 18 s each on 16 vCPUs (AMD EPYC, Intel Xeon).", "r²SCAN+rVV10 relaxation of a slab in our DFT code, 7 runs (84 to 210 atoms): 266 to 3,621 s each on 16 vCPUs (Intel Xeon).", "r²SCAN+rVV10 single point of a slab in our DFT code, 7 runs (84 to 210 atoms): 72 to 487 s each on 16 vCPUs (AMD EPYC, Intel Xeon).", "r²SCAN+rVV10 single points of two or three slabs that differ in their far faces, for the ranking, in our DFT code, 2 runs (84 atoms): 103 to 119 s each on 16 vCPUs (Intel Xeon).", "HSE06 band edges of BaAu₂O₄, at listed points and over the zone, in our DFT code (14 atoms): 23 s on 16 vCPUs (Intel Xeon).", "HSE06 band edges of V₂O₅, at listed points and over the zone, in our DFT code (14 atoms): 12 s on 16 vCPUs (AMD EPYC)."]}